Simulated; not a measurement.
{"material": "F-43m CdTe(110) on R-3m Ba₃As₂O₈(01-12)", "family": "junctions of semiconductors and insulators", "design": {"substrate": "Ba3As2O8", "film": "CdTe", "fit": 1}, "method": "One abrupt interface between two stoichiometric slabs in vacuum, at 0 K, with the film strained to the substrate. Indices are on the axes of each space group's standard setting. Each crystal was relaxed beforehand in r²SCAN+rVV10 in VASP. The learned potential PET-MAD ranked its faces and endings, and with D3 chose the arrangement, and but for magnetic metals and some other magnets set the film's thinning and inner displacements and each slab's far face, which DFT holds as they are. r²SCAN+rVV10 in our DFT code (PAW, 480 eV, dipole correction) relaxed up to 6 Å on each side of the interface, and the same atoms of each slab alone, for up to three pairs of endings. The values are those of the pair with the highest work of separation less the cost of its two cuts, which is the potential's less what the bare slabs gain in DFT. Band edges are those of the unstrained bulk crystals in HSE06, plus any spin–orbit shift from r²SCAN in VASP, lined up by the atoms' potentials in each slab's middle, and followed to the interface along any field there.", "check_against_measurements": {"summary": "The valence offsets were compared with published measurements on 103 pairs, whatever face was measured, and the conduction offsets on 40, many of them derived from measured gaps. They were 0.91 and 0.93 eV off (root mean square). Half of the valence offsets were within 0.38 eV, but 19 missed by over 1 eV, and the worst by 3.9 eV. Sorted afterwards, those with a face that is said to be made neutral by a partly filled plane, or with a warning of a field, did no better than predicting no change, and those with a gap of over 6 eV were about 1.2 eV off. The work and the dipole are unchecked. About a fifth of the library was added after this comparison: most of its magnets, ordered alloys and semimetals, every crystal of over 24 atoms, and those with Pr, Nd or a noble gas.", "properties": {"valence offset": {"bar": "missed, with a mean error in a change of 0.92 eV, against a bar of 0.35 and 1.76 for predicting no change", "least_change_taken_as_resolved": "0.95 eV"}, "conduction offset": {"bar": "missed, with a mean error in a change of 0.70 eV, against a bar of 0.35 and 1.42 for predicting no change", "least_change_taken_as_resolved": "0.95 eV"}}}, "known_limit": "Our DFT code often warns that a k-mesh, which is shifted off Γ, lacks the crystal's symmetry. For 107 bulk crystals with that warning, the HSE06 gaps were within 0.1 eV of VASP's. Its effect on the slabs is untested.", "warnings": ["Nothing tests how far the two crystals would react in time, or whether this interface could be grown. Other faces, endings or oxygen contents can give very different values."], "caution": "Some of these results are doubtful; see the notes after them.", "substrate": {"formula": "Ba3As2O8", "space_group": "R-3m", "lattice_lengths_A": [5.752, 5.752, 21.204], "face": "(01-12)", "cells_in_the_ending": 1, "outer_planes_before_relaxing": "BaO, O at 0.5 Å, As at 1.2 Å, BaO₄ at 2.0 Å", "on_the_relaxed_bare_face": "each element's outermost atom lies at a depth of 0.0 Å for O, 0.5 Å for Ba and 1.2 Å for As", "hse06_gap_eV": 6.27, "r2scan_rvv10_gap_without_spin_orbit_coupling_eV": 5.1, "spin_orbit_coupling_included": true, "bare_ionisation_energy_eV": 6.98, "bare_electron_affinity_eV": 0.71}, "film": {"formula": "CdTe", "space_group": "F-43m", "lattice_lengths_A": [6.527, 6.527, 6.527], "face": "(110)", "cells_in_the_ending": 1, "outer_planes_before_relaxing": "CdTe, CdTe at 2.3 Å", "on_the_relaxed_bare_face": "each element's outermost atom lies at a depth of 0.0 Å for Te and 0.8 Å for Cd", "note": "The lattice lengths are the unstrained crystal's, and the bare levels the strained film's.", "hse06_gap_eV": 1.29, "r2scan_rvv10_gap_without_spin_orbit_coupling_eV": 1.17, "spin_orbit_coupling_included": true, "bare_ionisation_energy_eV": 5.44, "bare_electron_affinity_eV": 4.14}, "fit": "3 cells of CdTe(110) on 2 of Ba₃As₂O₈(01-12), with [1-1-2] along [01-1-1], in 89.8 Å² and 164 atoms; the film is strained by +1.8% and −2.3% in the plane and +0.5% along its normal", "values": {"valence_offset_eV": 2.62, "conduction_offset_eV": -2.36, "work_of_separation_J_per_m2": 0.44, "shortest_distance_across_A": 2.23, "interface_dipole_eV": 1.07, "alignment": "straddling (type I), with the lower conduction edge in CdTe and the higher valence edge in CdTe"}, "standard_errors": {}, "definitions": {"valence_offset_eV": "The film's valence edge less the substrate's.", "conduction_offset_eV": "The film's conduction edge less the substrate's.", "work_of_separation_J_per_m2": "The energy to part the interface into two relaxed slabs, with the film still strained.", "shortest_distance_across_A": "The shortest distance between an atom of the substrate and one of the film.", "interface_dipole_eV": "How far joining raises the film's levels against the substrate's, from where a common vacuum level puts them."}, "search": ["the learned potential PET-MAD, with D3's dispersion, relaxed 32 placings, and has a work of separation of 0.47 J/m² for this one", "Ba₃As₂O₈ ends, before relaxing and in one cell of its face, in BaO, O at 0.5 Å, As at 1.2 Å, BaO₄ at 2.0 Å", "CdTe ends, before relaxing and in one cell of its face, in CdTe, CdTe at 2.3 Å"], "other_endings": [], "bonding": "shortest distance across 2.23 Å (Cd–O, the film's atom first); contacts within 1.17 times their covalent radii and 0.7 Å of both atoms' shortest: Cd–O 2.2 per nm² at 2.23–2.30 Å, Te–Ba 4.5 per nm² at 3.44–3.95 Å, Cd–Ba 1.1 per nm² at 3.64 Å", "structure": {"cell_A": [[0.0, 7.809, 0.0], [-11.504, 0.0, 0.0], [0.0, 0.0, 56.0]], "symbols": "O Ba O As O O Ba O O As O Ba O O Ba O As O O Ba O O As O Ba O O Ba O As O O Ba O O As O Ba O O Ba O As O O Ba O O As O Ba O O Ba O As O O Ba O O As O Ba O O Ba O As O O Ba O O As O Ba O O Ba O As O O Ba O O As O Ba O O Ba O As O O Ba O O As O Ba O Cd Te Cd Te Cd Te Cd Te Cd Te Cd Te Cd Te Cd Te Cd Te Cd Te Cd Te Cd Te Cd Te Cd Te Cd Te Cd Te Cd Te Cd Te Cd Te Cd Te Cd Te Cd Te Cd Te Cd Te Cd Te Cd Te Cd Te Cd Te Cd Te Cd Te", "substrate_atoms": 104, "positions_from_the_learned_potential_A": [[-5.76, 6.04, 7.6], [-2.88, 5.35, 8.12], [-5.76, 1.01, 8.38], [-5.76, 7.21, 8.82], [-4.3, 3.78, 9.68], [-1.45, 3.78, 9.68], [-2.87, 1.48, 9.84], [-1.41, 6.94, 9.8], [-4.35, 6.94, 9.8], [-5.75, 3.59, 10.55], [-11.5, 2.08, 11.33], [-2.87, 5.32, 11.67], [-5.75, 4.79, 11.77], [-2.88, 0.26, 12.22], [-5.75, 7.52, 12.35], [-2.88, 2.97, 12.71], [-2.88, 1.45, 13.43], [-1.49, 5.88, 14.13], [-4.26, 5.88, 14.13], [-5.75, 3.57, 14.27], [-4.26, 1.27, 14.4], [-1.49, 1.27, 14.4], [-2.88, 5.69, 15.1], [-2.88, 4.16, 15.83], [-5.75, 7.44, 16.12], [-2.88, 6.9, 16.31], [-5.75, 2.36, 16.73], [-2.88, 1.83, 16.92], [-5.75, 5.1, 17.22], [-5.75, 3.57, 17.94], [-4.36, 0.19, 18.64], [-1.39, 0.19, 18.64], [-2.88, 5.69, 18.77], [-1.39, 3.39, 18.91], [-4.36, 3.39, 18.91], [-5.75, 0.0, 19.61], [-11.5, 6.29, 20.33], [-2.9, 1.74, 20.57], [-5.75, 1.21, 20.8], [-2.79, 4.52, 21.27], [-5.73, 3.94, 21.46], [-2.84, 7.22, 21.88], [-2.85, 5.65, 22.54], [-1.46, 2.52, 23.49], [-4.15, 2.25, 22.88], [-5.58, 7.76, 23.19], [-4.31, 5.4, 23.37], [-1.42, 5.48, 23.45], [-3.01, 2.17, 24.12], [-2.96, 0.6, 24.75], [-11.13, 4.02, 24.93], [-3.61, 3.14, 25.41], [-0.0, 6.04, 7.6], [-8.63, 5.35, 8.12], [-0.01, 1.01, 8.38], [-0.0, 7.21, 8.82], [-10.06, 3.78, 9.68], [-7.2, 3.78, 9.68], [-8.63, 1.48, 9.84], [-7.16, 6.94, 9.8], [-10.1, 6.94, 9.8], [-0.0, 3.59, 10.55], [-5.75, 2.08, 11.33], [-8.63, 5.32, 11.67], [-0.0, 4.79, 11.77], [-8.63, 0.26, 12.22], [-11.5, 7.52, 12.35], [-8.63, 2.97, 12.71], [-8.63, 1.45, 13.43], [-7.24, 5.88, 14.13], [-10.02, 5.88, 14.13], [-11.5, 3.57, 14.27], [-10.02, 1.27, 14.4], [-7.24, 1.27, 14.4], [-8.63, 5.69, 15.1], [-8.63, 4.16, 15.83], [-11.5, 7.44, 16.12], [-8.63, 6.9, 16.31], [-11.5, 2.36, 16.73], [-8.63, 1.83, 16.92], [-11.5, 5.1, 17.22], [-11.5, 3.57, 17.94], [-10.12, 0.19, 18.64], [-7.14, 0.19, 18.64], [-8.63, 5.69, 18.77], [-7.14, 3.39, 18.91], [-10.12, 3.39, 18.91], [-11.5, 0.0, 19.61], [-5.7, 6.3, 20.35], [-8.61, 1.76, 20.67], [-0.03, 1.19, 20.85], [-8.63, 4.49, 21.28], [-0.02, 3.97, 21.38], [-8.5, 7.23, 21.67], [-8.6, 5.74, 22.45], [-7.18, 2.14, 23.24], [-9.96, 2.16, 23.29], [-0.22, 0.03, 23.28], [-10.06, 5.63, 23.3], [-7.2, 5.5, 23.37], [-8.54, 1.94, 24.23], [-8.59, 0.4, 24.95], [-6.02, 4.25, 25.31], [-8.52, 3.13, 25.42], [-4.0, 5.98, 47.6], [-1.36, 6.2, 48.4], [-4.35, 2.49, 45.96], [-5.34, 7.65, 45.84], [-4.3, 6.35, 43.56], [-1.46, 6.31, 43.56], [-0.46, 5.04, 41.24], [-5.3, 7.62, 41.24], [-4.3, 6.35, 38.92], [-1.46, 6.31, 38.92], [-4.3, 2.44, 36.6], [-5.3, 7.62, 36.6], [-4.3, 6.35, 34.28], [-1.46, 6.31, 34.28], [-4.3, 2.44, 31.96], [-5.3, 7.62, 31.96], [-4.66, 6.21, 29.58], [-1.73, 6.36, 29.83], [-3.54, 1.47, 26.99], [-5.5, 7.36, 27.14], [-7.84, 3.38, 47.6], [-5.19, 3.6, 48.4], [-8.18, 7.69, 45.96], [-9.17, 5.05, 45.84], [-8.13, 3.74, 43.56], [-5.3, 3.71, 43.56], [-4.3, 2.44, 41.24], [-9.13, 5.01, 41.24], [-8.13, 3.74, 38.92], [-5.3, 3.71, 38.92], [-8.13, 7.65, 36.6], [-9.13, 5.01, 36.6], [-8.13, 3.74, 34.28], [-5.3, 3.71, 34.28], [-8.13, 7.65, 31.96], [-9.13, 5.01, 31.96], [-7.92, 3.89, 29.63], [-5.14, 3.46, 29.38], [-8.3, 0.17, 27.13], [-9.25, 5.35, 27.62], [-0.17, 0.77, 47.6], [-9.03, 1.0, 48.4], [-0.52, 5.09, 45.96], [-1.5, 2.45, 45.84], [-0.46, 1.14, 43.56], [-9.13, 1.11, 43.56], [-8.13, 7.65, 41.24], [-1.46, 2.41, 41.24], [-0.46, 1.14, 38.92], [-9.13, 1.11, 38.92], [-0.46, 5.04, 36.6], [-1.46, 2.41, 36.6], [-0.46, 1.14, 34.28], [-9.13, 1.11, 34.28], [-0.46, 5.04, 31.96], [-1.46, 2.41, 31.96], [-0.22, 0.92, 29.9], [-8.96, 1.25, 29.67], [-0.26, 4.51, 28.47], [-0.86, 2.01, 27.42]], "relaxed_positions_A": [[-5.76, 6.04, 7.6], [-2.88, 5.35, 8.12], [-5.76, 1.01, 8.38], [-5.76, 7.21, 8.82], [-4.3, 3.78, 9.68], [-1.45, 3.78, 9.68], [-2.87, 1.48, 9.84], [-1.41, 6.94, 9.8], [-4.35, 6.94, 9.8], [-5.75, 3.59, 10.55], [-11.5, 2.08, 11.33], [-2.87, 5.32, 11.67], [-5.75, 4.79, 11.77], [-2.88, 0.26, 12.22], [-5.75, 7.52, 12.35], [-2.88, 2.97, 12.71], [-2.88, 1.45, 13.43], [-1.49, 5.88, 14.13], [-4.26, 5.88, 14.13], [-5.75, 3.57, 14.27], [-4.26, 1.27, 14.4], [-1.49, 1.27, 14.4], [-2.88, 5.69, 15.1], [-2.88, 4.16, 15.83], [-5.75, 7.44, 16.12], [-2.88, 6.9, 16.31], [-5.75, 2.36, 16.73], [-2.88, 1.83, 16.92], [-5.75, 5.1, 17.22], [-5.75, 3.57, 17.94], [-4.36, 0.19, 18.64], [-1.39, 0.19, 18.64], [-2.88, 5.69, 18.77], [-1.39, 3.39, 18.91], [-4.36, 3.39, 18.91], [-5.75, 0.0, 19.61], [-11.5, 6.28, 20.31], [-2.9, 1.73, 20.59], [-5.75, 1.21, 20.8], [-2.78, 4.51, 21.26], [-5.74, 3.94, 21.47], [-2.85, 7.21, 21.85], [-2.85, 5.65, 22.53], [-1.48, 2.51, 23.46], [-4.17, 2.25, 22.88], [-5.59, 7.74, 23.18], [-4.3, 5.39, 23.36], [-1.42, 5.48, 23.43], [-3.01, 2.16, 24.11], [-2.96, 0.6, 24.73], [-11.15, 4.02, 24.92], [-3.59, 3.14, 25.4], [-0.0, 6.04, 7.6], [-8.63, 5.35, 8.12], [-0.01, 1.01, 8.38], [-0.0, 7.21, 8.82], [-10.06, 3.78, 9.68], [-7.2, 3.78, 9.68], [-8.63, 1.48, 9.84], [-7.16, 6.94, 9.8], [-10.1, 6.94, 9.8], [-0.0, 3.59, 10.55], [-5.75, 2.08, 11.33], [-8.63, 5.32, 11.67], [-0.0, 4.79, 11.77], [-8.63, 0.26, 12.22], [-11.5, 7.52, 12.35], [-8.63, 2.97, 12.71], [-8.63, 1.45, 13.43], [-7.24, 5.88, 14.13], [-10.02, 5.88, 14.13], [-11.5, 3.57, 14.27], [-10.02, 1.27, 14.4], [-7.24, 1.27, 14.4], [-8.63, 5.69, 15.1], [-8.63, 4.16, 15.83], [-11.5, 7.44, 16.12], [-8.63, 6.9, 16.31], [-11.5, 2.36, 16.73], [-8.63, 1.83, 16.92], [-11.5, 5.1, 17.22], [-11.5, 3.57, 17.94], [-10.12, 0.19, 18.64], [-7.14, 0.19, 18.64], [-8.63, 5.69, 18.77], [-7.14, 3.39, 18.91], [-10.12, 3.39, 18.91], [-11.5, 0.0, 19.61], [-5.7, 6.29, 20.34], [-8.61, 1.76, 20.68], [-0.02, 1.18, 20.84], [-8.63, 4.48, 21.28], [-0.02, 3.97, 21.39], [-8.49, 7.22, 21.66], [-8.59, 5.73, 22.44], [-7.19, 2.13, 23.23], [-9.96, 2.18, 23.27], [-0.21, 0.03, 23.29], [-10.06, 5.63, 23.28], [-7.19, 5.49, 23.37], [-8.55, 1.94, 24.22], [-8.62, 0.39, 24.92], [-6.03, 4.22, 25.32], [-8.51, 3.11, 25.42], [-4.0, 5.99, 47.59], [-1.36, 6.21, 48.39], [-4.35, 2.5, 45.96], [-5.34, 7.66, 45.83], [-4.3, 6.36, 43.56], [-1.46, 6.32, 43.56], [-0.46, 5.06, 41.24], [-5.3, 7.63, 41.24], [-4.3, 6.36, 38.91], [-1.46, 6.32, 38.91], [-4.3, 2.45, 36.59], [-5.3, 7.63, 36.59], [-4.3, 6.36, 34.27], [-1.46, 6.32, 34.27], [-4.3, 2.45, 31.95], [-5.3, 7.63, 31.95], [-4.68, 6.22, 29.58], [-1.74, 6.37, 29.81], [-3.53, 1.48, 26.99], [-5.51, 7.39, 27.11], [-7.84, 3.39, 47.59], [-5.19, 3.61, 48.39], [-8.18, 7.71, 45.96], [-9.17, 5.06, 45.83], [-8.13, 3.75, 43.56], [-5.3, 3.72, 43.56], [-4.3, 2.45, 41.24], [-9.13, 5.02, 41.24], [-8.13, 3.75, 38.91], [-5.3, 3.72, 38.91], [-8.13, 7.66, 36.59], [-9.13, 5.02, 36.59], [-8.13, 3.75, 34.27], [-5.3, 3.72, 34.27], [-8.13, 7.66, 31.95], [-9.13, 5.02, 31.95], [-7.93, 3.91, 29.62], [-5.15, 3.48, 29.37], [-8.32, 0.19, 27.12], [-9.26, 5.36, 27.59], [-0.17, 0.79, 47.59], [-9.03, 1.01, 48.39], [-0.52, 5.1, 45.96], [-1.5, 2.46, 45.83], [-0.46, 1.15, 43.56], [-9.13, 1.12, 43.56], [-8.13, 7.66, 41.24], [-1.46, 2.42, 41.24], [-0.46, 1.15, 38.91], [-9.13, 1.12, 38.91], [-0.46, 5.06, 36.59], [-1.46, 2.42, 36.59], [-0.46, 1.15, 34.27], [-9.13, 1.12, 34.27], [-0.46, 5.06, 31.95], [-1.46, 2.42, 31.95], [-0.21, 0.92, 29.93], [-8.96, 1.26, 29.66], [-0.26, 4.51, 28.48], [-0.86, 2.0, 27.43]], "largest_force_eV_per_A": 0.072}, "notes_on_the_results": {"warnings": ["The joined cell has rearranged, moving an atom of Cd in CdTe by 1.3 Å, and another search could end elsewhere."]}, "run_times": ["structure search with the learned potential PET-MAD and D3 (164 atoms): 372 s on 16 vCPUs (AMD EPYC).", "r²SCAN+rVV10 potentials and edges of a bulk crystal in our DFT code, 2 runs (2 to 13 atoms): 4 to 8 s each on 16 vCPUs (AMD EPYC).", "HSE06 band edges of a bulk crystal in our DFT code, 2 runs (2 to 13 atoms): 9 to 15 s each on 16 vCPUs (AMD EPYC).", "r²SCAN+rVV10 relaxation of a slab in our DFT code, 3 runs (60 to 164 atoms): 57 to 934 s each on 16 vCPUs (AMD EPYC, Intel Xeon).", "r²SCAN+rVV10 single point of a slab in our DFT code, 3 runs (60 to 164 atoms): 50 to 255 s each on 16 vCPUs (AMD EPYC, Intel Xeon)."]}